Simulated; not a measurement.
{"series": "Guests on Al's site in Al2SbAs (P-4m2)", "what_changes": "the guest", "about": "These values are gathered from the members' own records, and the series may have further members that aren't given here. A pair of members is compared in the methods that have both. The methods disagree on it if two put it in opposite orders, each by more than any stated margin, and it's otherwise too close to tell if one is within that margin. Signs are counted likewise. A percentage is null where the mean size is within the margin. Agreement between methods doesn't show that they're right.", "quantities": [{"quantity": "the donor level, at which it stops being positive, in eV below the conduction-band bottom", "methods_and_checks": ["Each member is one guest atom in a supercell at one k-point, corrected for the cell's size, and usually by a larger cell in r²SCAN, which in narrow gaps has four. With VASP its structures were searched for in PBEsol and relaxed in r²SCAN, with rVV10 where that is named. The hybrids HSE06 and DD-RSH-CAM, in our DFT code, start mainly from those and from each other's, and r²SCAN's levels are set against HSE06's band edges, so the three aren't independent. Spin–orbit coupling is left out. Where an element has several sites, members may be on different ones. A value that isn't settled is left out, and the members' own records have further doubts. On 104 measured levels r²SCAN was 14% of the gap off on average, which passed our mark. It missed on 3d metals on a site and in Ge. On 105 measured levels HSE06 was 13% of the gap off on average, which passed our mark. It missed on 3d metals on a site, on interstitials and in Ge. On 98 measured levels DD-RSH-CAM was 16% of the gap off on average, which passed our mark. It missed on 3d metals on a site, on interstitials, in Ge, on single acceptors, on interstitial hydrogen and on 3d metals. The tests of the method as it's run here weren't blind: the calculation, and our rules for which values count, were refined after results on those cases had been seen, though nothing was fitted to them. In earlier blind tests against measurement, all three passed our mark on hydrogen and missed it on single donors, and r²SCAN passed it on 3d metals and missed it on single acceptors. A level in the gap is never negative, so the tally of signs says nothing here."], "members": [{"member": "Li", "note": "None is counted, though there may be one, in each method."}, {"member": "Be", "note": "None was found in each method."}, {"member": "B", "note": "None was found in each method."}, {"member": "C", "r²SCAN+rVV10": 0.52, "HSE06": 0.44, "DD-RSH-CAM": 0.56}, {"member": "Na", "note": "None is counted, though there may be one, in each method."}, {"member": "Mg", "note": "None is counted, though there may be one, in each method. It has no larger supercell."}, {"member": "Si", "note": "A hydrogen-like model gives it in each method.", "r²SCAN+rVV10": 0.02, "HSE06": 0.02, "DD-RSH-CAM": 0.02}, {"member": "P", "r²SCAN+rVV10": 0.62, "HSE06": 0.64, "DD-RSH-CAM": 0.7}, {"member": "K", "r²SCAN+rVV10": 1.06, "HSE06": 0.96, "DD-RSH-CAM": 1.02}, {"member": "Ca", "note": "None is counted, though there may be one, in r²SCAN+rVV10. It has no larger supercell.", "HSE06": 1.27, "DD-RSH-CAM": 1.29}, {"member": "Sc", "note": "None was found in each method."}, {"member": "Ti", "r²SCAN+rVV10": 0.73, "HSE06": 1.1, "DD-RSH-CAM": 1.37}, {"member": "V", "note": "None was found in each method."}, {"member": "Cr", "note": "None was found in HSE06 and DD-RSH-CAM.", "r²SCAN+rVV10": 1.16}, {"member": "Mn", "note": "None was found in each method."}, {"member": "Fe", "note": "None was found in r²SCAN+rVV10. It isn't settled in HSE06 and DD-RSH-CAM."}, {"member": "Co", "note": "None was found in each method."}, {"member": "Ni", "note": "None was found in HSE06 and DD-RSH-CAM.", "r²SCAN+rVV10": 1.18}, {"member": "Cu", "note": "None was found in HSE06 and DD-RSH-CAM. None is counted, though there may be one, in r²SCAN+rVV10."}, {"member": "Zn", "note": "None was found in r²SCAN+rVV10. None is counted, though there may be one, in HSE06 and DD-RSH-CAM."}, {"member": "Ga", "note": "None was found in each method."}, {"member": "Ge", "note": "It isn't settled in r²SCAN+rVV10.", "HSE06": 0.05, "DD-RSH-CAM": 0.08}, {"member": "Sr", "r²SCAN+rVV10": 1.17, "HSE06": 1.15, "DD-RSH-CAM": 1.2}, {"member": "Y", "note": "None was found in each method."}, {"member": "Zr", "note": "It rests on a trapped carrier's orbital in r²SCAN+rVV10.", "r²SCAN+rVV10": 0.35, "HSE06": 0.41, "DD-RSH-CAM": 0.46}, {"member": "Nb", "r²SCAN+rVV10": 0.9, "HSE06": 1.05, "DD-RSH-CAM": 1.15}, {"member": "Mo", "r²SCAN+rVV10": 0.64, "HSE06": 0.83, "DD-RSH-CAM": 0.95}, {"member": "Ru", "r²SCAN+rVV10": 0.78, "HSE06": 0.97, "DD-RSH-CAM": 1.09}, {"member": "Rh", "r²SCAN+rVV10": 0.99, "HSE06": 1.21, "DD-RSH-CAM": 1.28}, {"member": "Pd", "r²SCAN+rVV10": 0.95, "HSE06": 1.08, "DD-RSH-CAM": 1.13}, {"member": "Ag", "note": "None was found in HSE06 and DD-RSH-CAM. None is counted, though there may be one, in r²SCAN+rVV10."}, {"member": "Cd", "note": "None is counted, though there may be one, in each method. It has no larger supercell."}, {"member": "In", "note": "None was found in each method."}, {"member": "Sn", "note": "A hydrogen-like model gives it in each method.", "r²SCAN+rVV10": 0.02, "HSE06": 0.02, "DD-RSH-CAM": 0.02}, {"member": "Ba", "r²SCAN+rVV10": 1.13, "HSE06": 1.24, "DD-RSH-CAM": 1.22}, {"member": "La", "note": "None is counted, though there may be one, in r²SCAN+rVV10. It isn't settled in HSE06 and DD-RSH-CAM. It has no larger supercell."}, {"member": "Ce", "note": "None was found in HSE06. It isn't settled in DD-RSH-CAM.", "r²SCAN+rVV10": 1.06}, {"member": "Gd", "note": "None was found in each method. Its 4f electrons are held in the core."}, {"member": "Er", "note": "None was found in each method. Its 4f electrons are held in the core."}, {"member": "Hf", "note": "It rests on a trapped carrier's orbital in r²SCAN+rVV10.", "r²SCAN+rVV10": 0.2, "HSE06": 0.18, "DD-RSH-CAM": 0.25}, {"member": "Ta", "r²SCAN+rVV10": 0.66, "HSE06": 0.76, "DD-RSH-CAM": 0.86}, {"member": "W", "r²SCAN+rVV10": 0.42, "HSE06": 0.59, "DD-RSH-CAM": 0.68}, {"member": "Re", "r²SCAN+rVV10": 0.79, "HSE06": 0.91, "DD-RSH-CAM": 0.94}, {"member": "Ir", "r²SCAN+rVV10": 0.88, "HSE06": 1.06, "DD-RSH-CAM": 1.13}, {"member": "Au", "note": "None was found in r²SCAN+rVV10 and HSE06. None is counted, though there may be one, in DD-RSH-CAM."}, {"member": "Pb", "r²SCAN+rVV10": 0.32, "HSE06": 0.29, "DD-RSH-CAM": 0.32}, {"member": "Bi", "r²SCAN+rVV10": 0.73, "HSE06": 0.76, "DD-RSH-CAM": 0.79}], "agreement": {"margin": 0.05, "all methods": {"on_each_member's_sign": {"agree": 20, "disagree": 0, "too_close_to_tell": 3}, "on_each_pair's_order": {"agree": 209, "disagree": 19, "too_close_to_tell": 25}}, "HSE06 against r²SCAN+rVV10": {"on_each_member's_sign": {"agree": 19, "disagree": 0, "too_close_to_tell": 2}, "on_each_pair's_order": {"agree": 177, "disagree": 9, "too_close_to_tell": 24}, "mean_difference": 0.0852, "mean_absolute_difference_as_percent_of_the_mean_size": 16.5, "mean_absolute_difference_in_changes_between_members_as_percent_of_their_mean_size": 33.5}, "DD-RSH-CAM against r²SCAN+rVV10": {"on_each_member's_sign": {"agree": 19, "disagree": 0, "too_close_to_tell": 2}, "on_each_pair's_order": {"agree": 173, "disagree": 18, "too_close_to_tell": 19}, "mean_difference": 0.155, "mean_absolute_difference_as_percent_of_the_mean_size": 24.1, "mean_absolute_difference_in_changes_between_members_as_percent_of_their_mean_size": 43.5}}}, {"quantity": "the acceptor level, at which it turns negative, in eV above the valence-band top", "methods_and_checks": ["Each member is one guest atom in a supercell at one k-point, corrected for the cell's size, and usually by a larger cell in r²SCAN, which in narrow gaps has four. With VASP its structures were searched for in PBEsol and relaxed in r²SCAN, with rVV10 where that is named. The hybrids HSE06 and DD-RSH-CAM, in our DFT code, start mainly from those and from each other's, and r²SCAN's levels are set against HSE06's band edges, so the three aren't independent. Spin–orbit coupling is left out. Where an element has several sites, members may be on different ones. A value that isn't settled is left out, and the members' own records have further doubts. On 104 measured levels r²SCAN was 14% of the gap off on average, which passed our mark. It missed on 3d metals on a site and in Ge. On 105 measured levels HSE06 was 13% of the gap off on average, which passed our mark. It missed on 3d metals on a site, on interstitials and in Ge. On 98 measured levels DD-RSH-CAM was 16% of the gap off on average, which passed our mark. It missed on 3d metals on a site, on interstitials, in Ge, on single acceptors, on interstitial hydrogen and on 3d metals. The tests of the method as it's run here weren't blind: the calculation, and our rules for which values count, were refined after results on those cases had been seen, though nothing was fitted to them. In earlier blind tests against measurement, all three passed our mark on hydrogen and missed it on single donors, and r²SCAN passed it on 3d metals and missed it on single acceptors. A level in the gap is never negative, so the tally of signs says nothing here."], "members": [{"member": "Li", "note": "A spread carrier makes it less sure in HSE06. It isn't settled in r²SCAN+rVV10.", "HSE06": 0.4, "DD-RSH-CAM": 0.46}, {"member": "Be", "note": "It is probably shallower than is given in r²SCAN+rVV10. A spread carrier makes it less sure in HSE06 and DD-RSH-CAM.", "r²SCAN+rVV10": 0.11, "HSE06": 0.21, "DD-RSH-CAM": 0.28}, {"member": "B", "note": "None was found in each method."}, {"member": "C", "r²SCAN+rVV10": 1.17, "HSE06": 1.21, "DD-RSH-CAM": 1.19}, {"member": "Na", "note": "A spread carrier makes it less sure in HSE06 and DD-RSH-CAM. None is counted, though there may be one, in r²SCAN+rVV10.", "HSE06": 0.28, "DD-RSH-CAM": 0.34}, {"member": "Mg", "note": "A spread carrier makes it less sure in DD-RSH-CAM. It isn't settled in r²SCAN+rVV10 and HSE06. It has no larger supercell.", "DD-RSH-CAM": 0.36}, {"member": "Si", "note": "None was found in each method."}, {"member": "P", "note": "None was found in each method."}, {"member": "K", "r²SCAN+rVV10": 0.7, "HSE06": 0.56, "DD-RSH-CAM": 0.62}, {"member": "Ca", "note": "It isn't settled in r²SCAN+rVV10. It has no larger supercell.", "HSE06": 0.38, "DD-RSH-CAM": 0.46}, {"member": "Sc", "note": "None was found in each method."}, {"member": "Ti", "r²SCAN+rVV10": 1.33, "HSE06": 1.18, "DD-RSH-CAM": 1.09}, {"member": "V", "r²SCAN+rVV10": 1.19, "HSE06": 0.98, "DD-RSH-CAM": 0.79}, {"member": "Cr", "r²SCAN+rVV10": 1.0, "HSE06": 0.79, "DD-RSH-CAM": 0.74}, {"member": "Mn", "r²SCAN+rVV10": 0.58, "HSE06": 0.38, "DD-RSH-CAM": 0.4}, {"member": "Fe", "r²SCAN+rVV10": 0.87, "HSE06": 0.49, "DD-RSH-CAM": 0.46}, {"member": "Co", "note": "A spread carrier makes it less sure in DD-RSH-CAM.", "r²SCAN+rVV10": 0.55, "HSE06": 0.32, "DD-RSH-CAM": 0.32}, {"member": "Ni", "note": "A spread carrier makes it less sure in DD-RSH-CAM.", "r²SCAN+rVV10": 0.56, "HSE06": 0.35, "DD-RSH-CAM": 0.33}, {"member": "Cu", "note": "It isn't settled in r²SCAN+rVV10.", "HSE06": 0.37, "DD-RSH-CAM": 0.4}, {"member": "Zn", "note": "It is probably shallower than is given in r²SCAN+rVV10. A spread carrier makes it less sure in HSE06 and DD-RSH-CAM.", "r²SCAN+rVV10": 0.17, "HSE06": 0.29, "DD-RSH-CAM": 0.36}, {"member": "Ga", "note": "None was found in each method."}, {"member": "Ge", "note": "None is counted, though there may be one, in each method."}, {"member": "Sr", "r²SCAN+rVV10": 0.52, "HSE06": 0.4, "DD-RSH-CAM": 0.48}, {"member": "Y", "note": "None was found in each method."}, {"member": "Zr", "note": "None is counted, though there may be one, in each method."}, {"member": "Nb", "note": "None was found in each method."}, {"member": "Mo", "note": "None was found in r²SCAN+rVV10 and HSE06.", "DD-RSH-CAM": 1.37}, {"member": "Ru", "r²SCAN+rVV10": 1.16, "HSE06": 1.05, "DD-RSH-CAM": 1.06}, {"member": "Rh", "r²SCAN+rVV10": 1.17, "HSE06": 1.07, "DD-RSH-CAM": 1.05}, {"member": "Pd", "r²SCAN+rVV10": 0.86, "HSE06": 0.73, "DD-RSH-CAM": 0.78}, {"member": "Ag", "note": "A spread carrier makes it less sure in HSE06 and DD-RSH-CAM. It isn't settled in r²SCAN+rVV10.", "HSE06": 0.52, "DD-RSH-CAM": 0.57}, {"member": "Cd", "note": "A spread carrier makes it less sure in DD-RSH-CAM. It isn't settled in r²SCAN+rVV10. It has no larger supercell.", "HSE06": 0.4, "DD-RSH-CAM": 0.47}, {"member": "In", "note": "None was found in each method."}, {"member": "Sn", "note": "None was found in each method."}, {"member": "Ba", "r²SCAN+rVV10": 0.67, "HSE06": 0.57, "DD-RSH-CAM": 0.62}, {"member": "La", "note": "None is counted, though there may be one, in r²SCAN+rVV10. It isn't settled in HSE06 and DD-RSH-CAM. It has no larger supercell."}, {"member": "Ce", "note": "None was found in r²SCAN+rVV10 and HSE06. It isn't settled in DD-RSH-CAM."}, {"member": "Gd", "note": "None was found in each method. Its 4f electrons are held in the core."}, {"member": "Er", "note": "None was found in each method. Its 4f electrons are held in the core."}, {"member": "Hf", "note": "None is counted, though there may be one, in each method."}, {"member": "Ta", "note": "None was found in each method."}, {"member": "W", "note": "None was found in each method."}, {"member": "Re", "note": "None was found in r²SCAN+rVV10 and HSE06.", "DD-RSH-CAM": 1.37}, {"member": "Ir", "r²SCAN+rVV10": 1.22, "HSE06": 1.16, "DD-RSH-CAM": 1.2}, {"member": "Au", "r²SCAN+rVV10": 0.6, "HSE06": 0.71, "DD-RSH-CAM": 0.75}, {"member": "Pb", "note": "None was found in r²SCAN+rVV10 and HSE06.", "DD-RSH-CAM": 1.39}, {"member": "Bi", "note": "None is counted, though there may be one, in each method."}], "agreement": {"margin": 0.05, "all methods": {"on_each_member's_sign": {"agree": 24, "disagree": 0}, "on_each_pair's_order": {"agree": 206, "disagree": 8, "too_close_to_tell": 62}}, "HSE06 against DD-RSH-CAM": {"on_each_member's_sign": {"agree": 24, "disagree": 0}, "on_each_pair's_order": {"agree": 224, "disagree": 0, "too_close_to_tell": 52}, "mean_difference": -0.0175, "mean_absolute_difference_as_percent_of_the_mean_size": 8.3, "mean_absolute_difference_in_changes_between_members_as_percent_of_their_mean_size": 19.7}, "r²SCAN+rVV10 against DD-RSH-CAM": {"on_each_member's_sign": {"agree": 18, "disagree": 0}, "on_each_pair's_order": {"agree": 112, "disagree": 8, "too_close_to_tell": 33}, "mean_difference": 0.106, "mean_absolute_difference_as_percent_of_the_mean_size": 23.7, "mean_absolute_difference_in_changes_between_members_as_percent_of_their_mean_size": 54.8}}}, {"quantity": "formation energy from the elements at 0 K, with the Fermi level in mid-gap, in eV", "methods_and_checks": ["The guest comes from its element at 0 K, and any atom that it replaces returns to its own, so no compound limits their chemical potentials. The Fermi level is in the middle of HSE06's gap, and each method has its own lowest charge there. The elements have r²SCAN's structures and magnetic orders in each method, but for weak moments and moves worth under 0.05 eV, and any change that r²SCAN found in a larger supercell is added in each. Unless it's noted otherwise, the r²SCAN and rev-vdW-DF2 values are VASP's, shifted by our DFT code's difference from it on single points in r²SCAN. The HSE06 value comes from the same code and supercells as its levels, with no dispersion forces. The rev-vdW-DF2 value comes from single points in VASP on r²SCAN's structures and spins, at each charge within 0.5 eV of the lowest in r²SCAN. HSE06's and rev-vdW-DF2's formation energies haven't been checked against measurements."], "members": [{"member": "Li", "r²SCAN+rVV10": 1.01, "HSE06": 1.14, "rev-vdW-DF2": 0.91}, {"member": "Be", "r²SCAN+rVV10": 0.89, "HSE06": 0.84, "rev-vdW-DF2": 0.7}, {"member": "B", "r²SCAN+rVV10": 2.13, "HSE06": 2.16, "rev-vdW-DF2": 1.83}, {"member": "C", "r²SCAN+rVV10": 4.92, "HSE06": 5.07, "rev-vdW-DF2": 4.37}, {"member": "Na", "r²SCAN+rVV10": 1.82, "HSE06": 2.04}, {"member": "Mg", "note": "It has no larger supercell.", "r²SCAN+rVV10": 0.23, "rev-vdW-DF2": 0.3}, {"member": "Si", "r²SCAN+rVV10": 1.17, "HSE06": 1.23, "rev-vdW-DF2": 1.07}, {"member": "P", "note": "The charge in mid-gap is +1 in r²SCAN+rVV10, +1 in HSE06, 0 in rev-vdW-DF2.", "r²SCAN+rVV10": 2.32, "HSE06": 2.46, "rev-vdW-DF2": 2.06}, {"member": "K", "note": "The charge in mid-gap is 0 in r²SCAN+rVV10, −1 in HSE06, −1 in rev-vdW-DF2.", "r²SCAN+rVV10": 2.67, "HSE06": 3.06, "rev-vdW-DF2": 2.6}, {"member": "Ca", "note": "It has no larger supercell.", "r²SCAN+rVV10": 0.12, "HSE06": 0.32, "rev-vdW-DF2": 0.28}, {"member": "Sc", "note": "HSE06's value rests on elemental Sc, and a hybrid is poorly suited to a metal with partly filled d bands.", "r²SCAN+rVV10": -0.51, "HSE06": -0.45, "rev-vdW-DF2": -0.24}, {"member": "Ti", "note": "The charge in mid-gap is 0 in r²SCAN+rVV10, 0 in HSE06, +1 in rev-vdW-DF2. HSE06's value rests on elemental Ti, and a hybrid is poorly suited to a metal with partly filled d bands.", "r²SCAN+rVV10": 0.75, "HSE06": 0.58, "rev-vdW-DF2": 0.94}, {"member": "V", "note": "HSE06's value rests on elemental V, and a hybrid is poorly suited to a metal with partly filled d bands.", "r²SCAN+rVV10": 1.16, "HSE06": 0.61, "rev-vdW-DF2": 1.66}, {"member": "Cr", "note": "HSE06's value rests on elemental Cr, and a hybrid is poorly suited to a magnetic metal.", "r²SCAN+rVV10": 1.56, "HSE06": 1.42, "rev-vdW-DF2": 1.91}, {"member": "Mn", "note": "The charge in mid-gap is −1 in r²SCAN+rVV10, −1 in HSE06, 0 in rev-vdW-DF2. HSE06's value rests on elemental Mn, and a hybrid is poorly suited to a magnetic metal.", "r²SCAN+rVV10": 0.82, "HSE06": 0.2, "rev-vdW-DF2": 1.46}, {"member": "Fe", "r²SCAN+rVV10": 1.85, "rev-vdW-DF2": 2.08}, {"member": "Co", "note": "The charge in mid-gap is −1 in r²SCAN+rVV10, −1 in HSE06, 0 in rev-vdW-DF2. HSE06's value rests on elemental Co, and a hybrid is poorly suited to a magnetic metal.", "r²SCAN+rVV10": 1.83, "HSE06": 0.95, "rev-vdW-DF2": 1.99}, {"member": "Ni", "note": "The charge in mid-gap is −1 in r²SCAN+rVV10, −1 in HSE06, 0 in rev-vdW-DF2. HSE06's value rests on elemental Ni, and a hybrid is poorly suited to a magnetic metal.", "r²SCAN+rVV10": 1.78, "HSE06": 1.22, "rev-vdW-DF2": 1.72}, {"member": "Cu", "r²SCAN+rVV10": 1.89, "HSE06": 1.77}, {"member": "Zn", "r²SCAN+rVV10": 0.7, "HSE06": 0.63, "rev-vdW-DF2": 0.67}, {"member": "Ga", "r²SCAN+rVV10": 0.22, "HSE06": 0.21, "rev-vdW-DF2": 0.25}, {"member": "Ge", "r²SCAN+rVV10": 1.15, "HSE06": 1.2, "rev-vdW-DF2": 1.03}, {"member": "Sr", "r²SCAN+rVV10": 0.64, "HSE06": 0.86, "rev-vdW-DF2": 0.83}, {"member": "Y", "note": "HSE06's value rests on elemental Y, and a hybrid is poorly suited to a metal with partly filled d bands.", "r²SCAN+rVV10": -0.44, "HSE06": -0.34, "rev-vdW-DF2": -0.09}, {"member": "Zr", "note": "HSE06's value rests on elemental Zr, and a hybrid is poorly suited to a metal with partly filled d bands.", "r²SCAN+rVV10": 0.64, "HSE06": 0.83, "rev-vdW-DF2": 0.92}, {"member": "Nb", "note": "HSE06's value rests on elemental Nb, and a hybrid is poorly suited to a metal with partly filled d bands.", "r²SCAN+rVV10": 2.06, "HSE06": 2.03, "rev-vdW-DF2": 2.49}, {"member": "Mo", "note": "The charge in mid-gap is +1 in r²SCAN+rVV10, 0 in HSE06, +1 in rev-vdW-DF2. HSE06's value rests on elemental Mo, and a hybrid is poorly suited to a metal with partly filled d bands.", "r²SCAN+rVV10": 2.88, "HSE06": 2.84, "rev-vdW-DF2": 3.17}, {"member": "Ru", "note": "HSE06's value rests on elemental Ru, and a hybrid is poorly suited to a metal with partly filled d bands.", "r²SCAN+rVV10": 2.49, "HSE06": 2.16, "rev-vdW-DF2": 2.5}, {"member": "Rh", "note": "HSE06's value rests on elemental Rh, and a hybrid is poorly suited to a metal with partly filled d bands.", "r²SCAN+rVV10": 1.71, "HSE06": 1.31, "rev-vdW-DF2": 1.6}, {"member": "Pd", "note": "HSE06's value rests on elemental Pd, and a hybrid is poorly suited to a metal with partly filled d bands.", "r²SCAN+rVV10": 1.8, "HSE06": 1.56, "rev-vdW-DF2": 1.6}, {"member": "Ag", "r²SCAN+rVV10": 2.18, "HSE06": 2.13, "rev-vdW-DF2": 2.05}, {"member": "Cd", "note": "It has no larger supercell.", "r²SCAN+rVV10": 0.99, "HSE06": 0.99, "rev-vdW-DF2": 1.07}, {"member": "In", "r²SCAN+rVV10": 0.33, "HSE06": 0.42, "rev-vdW-DF2": 0.56}, {"member": "Sn", "r²SCAN+rVV10": 0.88, "HSE06": 0.99, "rev-vdW-DF2": 0.92}, {"member": "Ba", "note": "The charge in mid-gap is 0 in r²SCAN+rVV10, −1 in HSE06, −1 in rev-vdW-DF2.", "r²SCAN+rVV10": 1.08, "HSE06": 1.31, "rev-vdW-DF2": 1.16}, {"member": "La", "note": "It has no larger supercell.", "r²SCAN+rVV10": -0.21, "rev-vdW-DF2": 0.11}, {"member": "Ce", "note": "The charge in mid-gap is 0 in r²SCAN+rVV10, 0 in HSE06, +1 in rev-vdW-DF2. HSE06's value rests on elemental Ce, and a hybrid is poorly suited to a metal with partly filled d bands.", "r²SCAN+rVV10": 0.06, "HSE06": -0.7, "rev-vdW-DF2": 0.69}, {"member": "Gd", "note": "The 4f electrons of Gd are held in the core, in the metal too, which may move all these values alike by some tenths of an eV. Its 4f electrons are held in the core.", "r²SCAN+rVV10": -0.34, "HSE06": -0.23, "rev-vdW-DF2": 0.07}, {"member": "Er", "note": "The 4f electrons of Er are held in the core, in the metal too, which may move all these values alike by some tenths of an eV. Its 4f electrons are held in the core.", "r²SCAN+rVV10": -0.39, "HSE06": -0.28, "rev-vdW-DF2": 0.01}, {"member": "Hf", "note": "HSE06's value rests on elemental Hf, and a hybrid is poorly suited to a metal with partly filled d bands.", "r²SCAN+rVV10": 0.85, "HSE06": 0.99, "rev-vdW-DF2": 1.09}, {"member": "Ta", "note": "The charge in mid-gap is +1 in r²SCAN+rVV10, 0 in HSE06, +1 in rev-vdW-DF2. HSE06's value rests on elemental Ta, and a hybrid is poorly suited to a metal with partly filled d bands.", "r²SCAN+rVV10": 2.77, "HSE06": 2.77, "rev-vdW-DF2": 2.96}, {"member": "W", "note": "HSE06's value rests on elemental W, and a hybrid is poorly suited to a metal with partly filled d bands.", "r²SCAN+rVV10": 3.81, "HSE06": 3.96, "rev-vdW-DF2": 3.97}, {"member": "Re", "note": "HSE06's value rests on elemental Re, and a hybrid is poorly suited to a metal with partly filled d bands.", "r²SCAN+rVV10": 3.92, "HSE06": 3.81, "rev-vdW-DF2": 3.9}, {"member": "Ir", "note": "HSE06's value rests on elemental Ir, and a hybrid is poorly suited to a metal with partly filled d bands.", "r²SCAN+rVV10": 2.35, "HSE06": 2.06, "rev-vdW-DF2": 2.26}, {"member": "Au", "note": "The charge in mid-gap is −1 in r²SCAN+rVV10, 0 in HSE06, −1 in rev-vdW-DF2.", "r²SCAN+rVV10": 2.06, "HSE06": 1.93, "rev-vdW-DF2": 1.94}, {"member": "Pb", "r²SCAN+rVV10": 1.43, "HSE06": 1.57, "rev-vdW-DF2": 1.58}, {"member": "Bi", "r²SCAN+rVV10": 1.98, "HSE06": 2.11, "rev-vdW-DF2": 1.95}], "agreement": {"margin": 0.1, "all methods": {"on_each_member's_sign": {"agree": 42, "disagree": 2, "too_close_to_tell": 3}, "on_each_pair's_order": {"agree": 900, "disagree": 71, "too_close_to_tell": 104}}, "rev-vdW-DF2 against r²SCAN+rVV10": {"on_each_member's_sign": {"agree": 40, "disagree": 1, "too_close_to_tell": 4}, "on_each_pair's_order": {"agree": 879, "disagree": 23, "too_close_to_tell": 88}, "mean_difference": 0.102, "mean_absolute_difference_as_percent_of_the_mean_size": 14.5, "mean_absolute_difference_in_changes_between_members_as_percent_of_their_mean_size": 20.9}, "HSE06 against r²SCAN+rVV10": {"on_each_member's_sign": {"agree": 43, "disagree": 0, "too_close_to_tell": 1}, "on_each_pair's_order": {"agree": 827, "disagree": 34, "too_close_to_tell": 85}, "mean_difference": -0.0545, "mean_absolute_difference_as_percent_of_the_mean_size": 12.9, "mean_absolute_difference_in_changes_between_members_as_percent_of_their_mean_size": 22.3}}}, {"quantity": "its charge with the Fermi level in mid-gap", "methods_and_checks": ["Each member is one guest atom in a supercell at one k-point, corrected for the cell's size, and usually by a larger cell in r²SCAN, which in narrow gaps has four. With VASP its structures were searched for in PBEsol and relaxed in r²SCAN, with rVV10 where that is named. The hybrids HSE06 and DD-RSH-CAM, in our DFT code, start mainly from those and from each other's, and r²SCAN's levels are set against HSE06's band edges, so the three aren't independent. Spin–orbit coupling is left out. Where an element has several sites, members may be on different ones. A value that isn't settled is left out, and the members' own records have further doubts. On 104 measured levels r²SCAN was 14% of the gap off on average, which passed our mark. It missed on 3d metals on a site and in Ge. On 105 measured levels HSE06 was 13% of the gap off on average, which passed our mark. It missed on 3d metals on a site, on interstitials and in Ge. On 98 measured levels DD-RSH-CAM was 16% of the gap off on average, which passed our mark. It missed on 3d metals on a site, on interstitials, in Ge, on single acceptors, on interstitial hydrogen and on 3d metals. The tests of the method as it's run here weren't blind: the calculation, and our rules for which values count, were refined after results on those cases had been seen, though nothing was fitted to them. In earlier blind tests against measurement, all three passed our mark on hydrogen and missed it on single donors, and r²SCAN passed it on 3d metals and missed it on single acceptors. In the tallies, a charge of 0 or two equal charges count as too close to tell."], "members": [{"member": "Li", "r²SCAN+rVV10": -1.0, "HSE06": -1.0, "DD-RSH-CAM": -1.0}, {"member": "Be", "r²SCAN+rVV10": -1.0, "HSE06": -1.0, "DD-RSH-CAM": -1.0}, {"member": "B", "r²SCAN+rVV10": 0.0, "HSE06": 0.0, "DD-RSH-CAM": 0.0}, {"member": "C", "r²SCAN+rVV10": 1.0, "HSE06": 1.0, "DD-RSH-CAM": 1.0}, {"member": "Na", "r²SCAN+rVV10": -1.0, "HSE06": -1.0, "DD-RSH-CAM": -1.0}, {"member": "Mg", "note": "It has no larger supercell.", "r²SCAN+rVV10": -1.0, "DD-RSH-CAM": -1.0}, {"member": "Si", "r²SCAN+rVV10": 1.0, "HSE06": 1.0, "DD-RSH-CAM": 1.0}, {"member": "P", "r²SCAN+rVV10": 1.0, "HSE06": 1.0, "DD-RSH-CAM": 1.0}, {"member": "K", "r²SCAN+rVV10": 0.0, "HSE06": -1.0, "DD-RSH-CAM": -1.0}, {"member": "Ca", "note": "It has no larger supercell.", "r²SCAN+rVV10": -1.0, "HSE06": -1.0, "DD-RSH-CAM": -1.0}, {"member": "Sc", "r²SCAN+rVV10": 0.0, "HSE06": 0.0, "DD-RSH-CAM": 0.0}, {"member": "Ti", "r²SCAN+rVV10": 0.0, "HSE06": 0.0, "DD-RSH-CAM": 0.0}, {"member": "V", "r²SCAN+rVV10": 0.0, "HSE06": 0.0, "DD-RSH-CAM": 0.0}, {"member": "Cr", "r²SCAN+rVV10": 0.0, "HSE06": 0.0, "DD-RSH-CAM": 0.0}, {"member": "Mn", "r²SCAN+rVV10": -1.0, "HSE06": -1.0, "DD-RSH-CAM": -1.0}, {"member": "Fe", "r²SCAN+rVV10": 0.0}, {"member": "Co", "r²SCAN+rVV10": -1.0, "HSE06": -1.0, "DD-RSH-CAM": -1.0}, {"member": "Ni", "r²SCAN+rVV10": -1.0, "HSE06": -1.0, "DD-RSH-CAM": -1.0}, {"member": "Cu", "r²SCAN+rVV10": -1.0, "HSE06": -1.0, "DD-RSH-CAM": -1.0}, {"member": "Zn", "r²SCAN+rVV10": -1.0, "HSE06": -1.0, "DD-RSH-CAM": -1.0}, {"member": "Ga", "r²SCAN+rVV10": 0.0, "HSE06": 0.0, "DD-RSH-CAM": 0.0}, {"member": "Ge", "r²SCAN+rVV10": 1.0, "HSE06": 1.0, "DD-RSH-CAM": 1.0}, {"member": "Sr", "r²SCAN+rVV10": -1.0, "HSE06": -1.0, "DD-RSH-CAM": -1.0}, {"member": "Y", "r²SCAN+rVV10": 0.0, "HSE06": 0.0, "DD-RSH-CAM": 0.0}, {"member": "Zr", "r²SCAN+rVV10": 1.0, "HSE06": 1.0, "DD-RSH-CAM": 1.0}, {"member": "Nb", "r²SCAN+rVV10": 0.0, "HSE06": 0.0, "DD-RSH-CAM": 0.0}, {"member": "Mo", "r²SCAN+rVV10": 1.0, "HSE06": 0.0, "DD-RSH-CAM": 0.0}, {"member": "Ru", "r²SCAN+rVV10": 0.0, "HSE06": 0.0, "DD-RSH-CAM": 0.0}, {"member": "Rh", "r²SCAN+rVV10": 0.0, "HSE06": 0.0, "DD-RSH-CAM": 0.0}, {"member": "Pd", "r²SCAN+rVV10": 0.0, "HSE06": 0.0, "DD-RSH-CAM": 0.0}, {"member": "Ag", "r²SCAN+rVV10": -1.0, "HSE06": -1.0, "DD-RSH-CAM": -1.0}, {"member": "Cd", "note": "It has no larger supercell.", "r²SCAN+rVV10": -1.0, "HSE06": -1.0, "DD-RSH-CAM": -1.0}, {"member": "In", "r²SCAN+rVV10": 0.0, "HSE06": 0.0, "DD-RSH-CAM": 0.0}, {"member": "Sn", "r²SCAN+rVV10": 1.0, "HSE06": 1.0, "DD-RSH-CAM": 1.0}, {"member": "Ba", "r²SCAN+rVV10": 0.0, "HSE06": -1.0, "DD-RSH-CAM": -1.0}, {"member": "La", "note": "It has no larger supercell.", "r²SCAN+rVV10": 0.0}, {"member": "Ce", "r²SCAN+rVV10": 0.0, "HSE06": 0.0}, {"member": "Gd", "note": "Its 4f electrons are held in the core.", "r²SCAN+rVV10": 0.0, "HSE06": 0.0, "DD-RSH-CAM": 0.0}, {"member": "Er", "note": "Its 4f electrons are held in the core.", "r²SCAN+rVV10": 0.0, "HSE06": 0.0, "DD-RSH-CAM": 0.0}, {"member": "Hf", "r²SCAN+rVV10": 1.0, "HSE06": 1.0, "DD-RSH-CAM": 1.0}, {"member": "Ta", "r²SCAN+rVV10": 1.0, "HSE06": 0.0, "DD-RSH-CAM": 0.0}, {"member": "W", "r²SCAN+rVV10": 1.0, "HSE06": 1.0, "DD-RSH-CAM": 1.0}, {"member": "Re", "r²SCAN+rVV10": 0.0, "HSE06": 0.0, "DD-RSH-CAM": 0.0}, {"member": "Ir", "r²SCAN+rVV10": 0.0, "HSE06": 0.0, "DD-RSH-CAM": 0.0}, {"member": "Au", "r²SCAN+rVV10": -1.0, "HSE06": 0.0, "DD-RSH-CAM": 0.0}, {"member": "Pb", "r²SCAN+rVV10": 1.0, "HSE06": 1.0, "DD-RSH-CAM": 1.0}, {"member": "Bi", "r²SCAN+rVV10": 0.0, "HSE06": 0.0, "DD-RSH-CAM": 0.0}], "agreement": {"all methods": {"on_each_member's_sign": {"agree": 22, "disagree": 0, "too_close_to_tell": 23}, "on_each_pair's_order": {"agree": 569, "disagree": 2, "too_close_to_tell": 418}}, "HSE06 against r²SCAN+rVV10": {"on_each_member's_sign": {"agree": 21, "disagree": 0, "too_close_to_tell": 23}, "on_each_pair's_order": {"agree": 541, "disagree": 2, "too_close_to_tell": 403}, "mean_difference": -0.0682, "mean_absolute_difference_as_percent_of_the_mean_size": 20.8, "mean_absolute_difference_in_changes_between_members_as_percent_of_their_mean_size": 26.5}, "DD-RSH-CAM against r²SCAN+rVV10": {"on_each_member's_sign": {"agree": 22, "disagree": 0, "too_close_to_tell": 22}, "on_each_pair's_order": {"agree": 548, "disagree": 2, "too_close_to_tell": 396}, "mean_difference": -0.0682, "mean_absolute_difference_as_percent_of_the_mean_size": 20.0, "mean_absolute_difference_in_changes_between_members_as_percent_of_their_mean_size": 25.9}}}, {"quantity": "the distance from the guest to its nearest atom at that charge, in Å", "methods_and_checks": ["It is VASP's, in the first supercell, after a search in PBEsol, and wasn't checked against measurement. Each functional relaxes from the last one's structure, and stops once it's predicted to gain under 8 meV more (16 in r²SCAN, after its first step), so distances may be a few hundredths of an Å off its own minimum, or still the last one's."], "members": [{"member": "Li", "r²SCAN+rVV10": 2.45}, {"member": "Be", "r²SCAN+rVV10": 2.33}, {"member": "B", "r²SCAN+rVV10": 2.19}, {"member": "C", "r²SCAN+rVV10": 2.13}, {"member": "Na", "r²SCAN+rVV10": 2.64}, {"member": "Mg", "note": "It has no larger supercell.", "r²SCAN+rVV10": 2.58}, {"member": "Si", "r²SCAN+rVV10": 2.43}, {"member": "P", "r²SCAN+rVV10": 2.53}, {"member": "K", "r²SCAN+rVV10": 2.9}, {"member": "Ca", "note": "It has no larger supercell.", "r²SCAN+rVV10": 2.75}, {"member": "Sc", "r²SCAN+rVV10": 2.63}, {"member": "Ti", "r²SCAN+rVV10": 2.53}, {"member": "V", "r²SCAN+rVV10": 2.5}, {"member": "Cr", "r²SCAN+rVV10": 2.47}, {"member": "Mn", "r²SCAN+rVV10": 2.52}, {"member": "Fe", "r²SCAN+rVV10": 2.45}, {"member": "Co", "r²SCAN+rVV10": 2.41}, {"member": "Ni", "r²SCAN+rVV10": 2.37}, {"member": "Cu", "r²SCAN+rVV10": 2.4}, {"member": "Zn", "r²SCAN+rVV10": 2.47}, {"member": "Ga", "r²SCAN+rVV10": 2.5}, {"member": "Ge", "r²SCAN+rVV10": 2.51}, {"member": "Sr", "r²SCAN+rVV10": 2.88}, {"member": "Y", "r²SCAN+rVV10": 2.73}, {"member": "Zr", "r²SCAN+rVV10": 2.63}, {"member": "Nb", "r²SCAN+rVV10": 2.59}, {"member": "Mo", "r²SCAN+rVV10": 2.51}, {"member": "Ru", "r²SCAN+rVV10": 2.42}, {"member": "Rh", "r²SCAN+rVV10": 2.41}, {"member": "Pd", "r²SCAN+rVV10": 2.48}, {"member": "Ag", "r²SCAN+rVV10": 2.56}, {"member": "Cd", "note": "It has no larger supercell.", "r²SCAN+rVV10": 2.61}, {"member": "In", "r²SCAN+rVV10": 2.65}, {"member": "Sn", "r²SCAN+rVV10": 2.65}, {"member": "Ba", "r²SCAN+rVV10": 3.01}, {"member": "La", "note": "It has no larger supercell.", "r²SCAN+rVV10": 2.84}, {"member": "Ce", "r²SCAN+rVV10": 2.86}, {"member": "Gd", "note": "Its 4f electrons are held in the core.", "r²SCAN+rVV10": 2.75}, {"member": "Er", "note": "Its 4f electrons are held in the core.", "r²SCAN+rVV10": 2.72}, {"member": "Hf", "r²SCAN+rVV10": 2.58}, {"member": "Ta", "r²SCAN+rVV10": 2.53}, {"member": "W", "r²SCAN+rVV10": 2.49}, {"member": "Re", "r²SCAN+rVV10": 2.44}, {"member": "Ir", "r²SCAN+rVV10": 2.42}, {"member": "Au", "r²SCAN+rVV10": 2.53}, {"member": "Pb", "r²SCAN+rVV10": 2.73}, {"member": "Bi", "r²SCAN+rVV10": 2.86}]}]}